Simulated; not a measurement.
{"formula": "CaSc4", "space_group": "I4/mmm", "property": "Bader charges", "method": {"name": "r²SCAN, with Bader's analysis of the density", "program": "our DFT code", "known_error": "In our tests on over 100 crystals, our DFT code's and VASP's mean charges of an element differed by 0.01 e in the median, and by about 0.3 e at most, in perchlorates, where our DFT code's match a calculation with all the electrons."}, "notes": ["A Bader charge is not an oxidation state: in a salt it's usually smaller, and in an alloy it also counts how the atoms share the space.", "Our own script averages the atoms' charges, and gives any maximum of the density on a bond between two like atoms of a non-metal or metalloid to those atoms.", "Electrons between the atoms, as in an electride, count as an atom's unless the density has a maximum there.", "The remaining notes are on the crystal's structure and ground state.", "r²SCAN can give a metal moments that are too large, or that the real one lacks, and can choose the wrong order."], "caution": "Some of these results are doubtful; see the notes after them.", "structure": {"cell": {"a": 3.46, "c": 23.353}, "sites": [["Sc", "4e", 0, 0, 0.2058], ["Sc", "4e", 0, 0, 0.3813], ["Ca", "2a", 0, 0, 0]], "relaxed_in": "r²SCAN", "starting_structure": "a guess, made by putting other elements into a known structure and scaling its cell"}, "values": {"mean_charges_e": {"Ca": 1.04, "Sc": null}, "mean_basin_volumes_Å3": {"Sc": 28.2, "Ca": 19.6}, "electrons_outside_the_atoms_per_formula_unit": null}, "ground_state": {"method": "r²SCAN", "program": "our DFT code", "energy_above_hull_meV_per_atom": 113, "magnetic_order": "antiferromagnetic"}, "notes_on_the_results": {"notes": ["The density has maxima away from the nuclei, whose 0.85 electrons per formula unit belong to no atom.", "Some are so faint that a small change of the density could remove them. Sc has −0.05 e with them and about −0.26 without, so its charge is not settled.", "The basins leave out 5% of the cell, where the density is under 0.001 electrons per bohr³ or belongs to no atom.", "The remaining notes are on the crystal's structure and ground state.", "The crystal's relaxation moved far from the starting structure."]}, "run_times": {"this_property": ["Our DFT code, r²SCAN single point with Bader charges (10 atoms, 324 k-points, spin-polarised): 59 s on 16 vCPUs (AMD EPYC)."]}}